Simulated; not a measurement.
{"formula": "Sr3TcN3", "space_group": "R-3", "property": "plasma frequency and Fermi velocity", "method": {"name": "r²SCAN", "program": "The DFT code and BoltzTraP2 26.3.1", "known_error": "In our tests on 28 metals, its plasma frequencies missed the measured ones by 13% in the median and were mostly too high, most of all in the magnets Fe and FeSn, at 1.7 and 2.6 times the measured."}, "notes": ["BoltzTraP2 interpolated the bands from 1136 irreducible k-points. The sums over the Fermi surface are at 300 K, without spin–orbit coupling. The plasma frequency is Drude's, unscreened. All electrons are taken to have one mean free path λ, which isn't calculated. Correlations that make electrons heavier are left out."], "caution": "Some of these results are doubtful; see the notes after them.", "structure": {"cell": {"a": 9.597, "c": 10.021}, "sites": [["Sr", "18f", 0.0511, 0.2705, 0.1608], ["Tc", "6c", 0, 0, 0.3817], ["N", "18f", 0.0392, 0.2028, 0.6795]], "relaxed_in": "r²SCAN", "starting_structure": "a guess, made by putting other elements into another crystal's structure, and relaxing or resizing it with learned potentials"}, "values": {"plasma_frequency_eV": 0.68, "rms_fermi_velocity_1e5_m_per_s": 1.8, "resistivity_times_mean_free_path_1e-16_ohm_m2": 200, "lowest_plasma_frequency_eV": 0.68, "highest_plasma_frequency_eV": 0.69, "resistivity_times_mean_free_path_along_best_axis_1e-16_ohm_m2": 197, "resistivity_times_mean_free_path_along_worst_axis_1e-16_ohm_m2": 201}, "ground_state": {"method": "r²SCAN", "program": "dft", "energy_above_hull_meV_per_atom": 0, "magnetic_order": "none"}, "notes_on_the_results": {"notes": ["The plasma frequency is 0.68 eV in the ab plane and 0.69 along c, with a root mean square of 0.68. On their own k-mesh, these sums have 0.11 states per eV and atom at the Fermi level.", "The resistivity times λ is 201 × 10⁻¹⁶ Ω m² in the ab plane and 197 along c, with a harmonic mean of 200.", "In this method it has few carriers, whose number rests on a slight overlap of the bands, so these figures are only rough.", "The remaining notes are on the crystal's structure and ground state.", "The ground state's bands, in r²SCAN, touch or overlap only slightly, and that functional can close a real gap."]}, "run_times": {"this_property": ["r²SCAN single point with band energies, 7 runs (14 atoms, 160 k-points): from 5 s (bands at 50 k-points) to 23 s (bands at 1,136 k-points) on 16 vCPUs (AMD EPYC), summing to 93 s.", "BoltzTraP2, band interpolation and Boltzmann transport, 4 runs (14 atoms, 3 bands): from 2 s (156 irreducible k-points) to 6 s (1,136 irreducible k-points) on 4 vCPUs (Intel Xeon), summing to 13 s.", "Together these used 26 vCPU-minutes."]}}